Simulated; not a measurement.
{"series": "Local modes of Si_Hf in Hf₀.₅Zr₀.₅O₂ in hafnia's polar orthorhombic form, with Hf and Zr in alternate (001) planes, by charge", "what_changes": "the charge", "about": "These values are gathered from the members' own records, and the series may have further members that aren't given here. A pair of members is compared in the methods that have both. The methods disagree on it if two put it in opposite orders, each by more than any stated margin, and it's otherwise too close to tell if one is within that margin. Signs are counted likewise. A percentage is null where the mean size is within the margin. Agreement between methods doesn't show that they're right.", "quantities": [{"quantity": "the harmonic wavenumber of the highest local vibrational mode of the defect's light atoms and their neighbours, in cm⁻¹", "methods_and_checks": ["Plane-wave PAW DFT in VASP, by finite displacements, in cells of 64 to 224 sites. Each method relaxes the defect itself, on one fixed lattice. A mode counts as local only outside the host's phonon bands, so a defect with none may still vibrate faster than one whose mode lies in a gap between them. Another method's value is for the mode that is highest in r²SCAN, though it may not be that method's own highest. It's r²SCAN's value times their ratio, which may be from a smaller cell or fewer k-points. A small v is a vacancy. For modes of heavier atoms, r²SCAN passed a check against 45 measured lines in semiconductors, with none in an oxide. It found no mode for one. Its harmonic values of the rest were 2.0% off on average and 9% at worst, and its changes between defects in one host were 8% off, with the right sign in 269 of the 270 that were over 3%. HSE06 was about 2% off, and PBEsol and RPBE 3 to 4% too low."], "members": [{"member": "-1", "note": "In r²SCAN it lies 6% above the host's phonon bands. The light atom with the largest share is Si (20%), which is nearest to O at 1.67 Å and O at 1.69 Å.", "r²SCAN": 834.0, "HSE06": 845.0, "PBEsol": 777.0, "RPBE": 784.0}, {"member": "0", "note": "In r²SCAN it lies 25% above the host's phonon bands. The light atom with the largest share is Si (44%), which is nearest to O at 1.62 Å and O at 1.63 Å. Its form may be metastable in r²SCAN.", "r²SCAN": 981.0, "HSE06": 987.0, "PBEsol": 951.0, "RPBE": 968.0}], "agreement": {"margin": 10.0, "all methods": {"on_each_member's_sign": {"agree": 2, "disagree": 0}, "on_each_pair's_order": {"agree": 1, "disagree": 0}}, "HSE06 against r²SCAN": {"on_each_member's_sign": {"agree": 2, "disagree": 0}, "on_each_pair's_order": {"agree": 1, "disagree": 0}, "mean_difference": 8.5, "mean_absolute_difference_as_percent_of_the_mean_size": 0.9, "mean_absolute_difference_in_changes_between_members_as_percent_of_their_mean_size": 3.4}, "PBEsol against r²SCAN": {"on_each_member's_sign": {"agree": 2, "disagree": 0}, "on_each_pair's_order": {"agree": 1, "disagree": 0}, "mean_difference": -43.5, "mean_absolute_difference_as_percent_of_the_mean_size": 4.8, "mean_absolute_difference_in_changes_between_members_as_percent_of_their_mean_size": 18.4}, "RPBE against r²SCAN": {"on_each_member's_sign": {"agree": 2, "disagree": 0}, "on_each_pair's_order": {"agree": 1, "disagree": 0}, "mean_difference": -31.5, "mean_absolute_difference_as_percent_of_the_mean_size": 3.5, "mean_absolute_difference_in_changes_between_members_as_percent_of_their_mean_size": 25.2}}}]}